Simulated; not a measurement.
{"formula": "Ba6Cu2Zn", "space_group": "Immm", "property": "orbital make-up of the electronic states", "method": {"name": "r²SCAN, with Löwdin's projections of the states", "program": "our DFT code", "known_error": "In our tests on 61 crystals, our DFT code and VASP agreed within 0.05 eV on a centre and 1 point on a share nine times in ten, but another choice of orbitals often changes a share by 10 to 60% of itself, and typically moves a centre by 0.1 eV, or by 0.3 for an early metal's d and 0.7 for a metal's p."}, "notes": ["Our DFT code projects the states on free atoms' orbitals, made orthogonal by Löwdin's method, and our own script averages over energy, so counts and shares are approximate.", "The remaining notes are on the crystal's structure and ground state.", "r²SCAN can give a metal moments that are too large, or that the real one lacks, and can choose the wrong order."], "structure": {"cell": {"a": 11.71, "b": 10.848, "c": 11.711}, "sites": [["Ba", "8l", 0, 0.18, 0.1647], ["Ba", "8m", 0.3242, 0, 0.2452], ["Ba", "8n", 0.3317, 0.2738, 0], ["Cu", "4e", 0.1725, 0, 0], ["Cu", "4i", 0, 0, 0.3969], ["Zn", "2b", 0, 0.5, 0.5], ["Zn", "2d", 0.5, 0, 0.5]], "relaxed_in": "r²SCAN", "starting_structure": "a guess, made by putting other elements into a known structure and scaling its cell"}, "values": {"filled_shells": null, "shares_at_the_fermi_level_percent": null}, "ground_state": {"method": "r²SCAN", "program": "our DFT code", "energy_above_hull_meV_per_atom": 63, "magnetic_order": "ferrimagnetic"}, "notes_on_the_results": {"notes": ["A run for this analysis departs from the ground state's: a moment differs by 0.56 μB. So one of the two isn't converged, or they are in different states. For that reason its figures, which follow, don't count as the crystal's values. Filled states per atom, of the shells that this analysis covers, with their centre, and in brackets their mean energies around the 10% and the 90% mark: Ba 5p, 6.0 electrons at −14.42 eV (−14.73 to −14.18); Cu 3d, 9.9 electrons at −2.81 eV (−3.15 to −2.53); Zn 3d, 10.0 electrons at −7.02 eV (−7.10 to −6.94). Energies are from the Fermi level, and states are counted down to −12 eV, or −17 for Ba 5p and Zn 3d. A shell may have gaps between its marks, and a little weight in a distant band can pull either one far out.", "A run for this analysis departs from the ground state's: a moment differs by 0.56 μB. So one of the two isn't converged, or they are in different states. For that reason its figures, which follow, don't count as the crystal's values. States at the Fermi level, per eV and per atom of each element: Ba 5d 0.733, Cu 3d 0.033 and Zn 3d 0.003. So the states there are 78% Ba 5d, 1% Cu 3d and 21% in other orbitals. The d shell of Ba is wide enough to take in part of its neighbours' states, so its share can be too high. All the states, of both spins, per eV and atom: 0.628 at the Fermi level. Below it they average 1.005 over 0.3 eV and 0.739 over 1.5 eV, and above it 1.026 and 1.211. Averaged over about 0.1 eV, the curve that gives those means has 0.994 at its own Fermi level, so the figures at the Fermi level depend much on how the states are smeared and sampled. Within 1.5 eV of the Fermi level, and averaged over about 0.1 eV, that density is highest (1.49) at +1.45 eV. It is lowest (0.053) at the lower end of that range."]}, "run_times": {"this_property": ["Our DFT code, r²SCAN single point with density of states, 4 runs (18 atoms, 9×9×9 k-mesh for the density of states, spin-polarised): from 4.8 min (5×5×5 k-mesh) to 19 min (7×7×7 k-mesh) on 16 vCPUs, summing to 47 min.", "Of these, the runs added for the analysis of the shells (methods run: r²SCAN) used 6.0 vCPU-hours.", "Of these, the runs added for the analysis of the Fermi level (methods run: r²SCAN) used 6.4 vCPU-hours.", "A calculation may also rest on runs that weren't added for it."]}}